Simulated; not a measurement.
{"material": "Pm-3m NiAl(110) on I4/mmm BaO₂(001)", "family": "metals on semiconductors and insulators", "design": {"substrate": "BaO2", "film": "NiAl", "fit": 1}, "method": "One abrupt interface between two stoichiometric slabs in vacuum, at 0 K, with the film strained to the substrate. Indices are on the axes of each space group's standard setting. Each crystal was relaxed beforehand in r²SCAN+rVV10 in VASP. The learned potential PET-MAD ranked its faces and endings, and with D3 chose the arrangement, and but for magnetic metals and some other magnets set the film's thinning and inner displacements and each slab's far face, which DFT holds as they are. r²SCAN+rVV10 in our DFT code (PAW, 480 eV, dipole correction) relaxed up to 6 Å on each side of the interface, and the same atoms of each slab alone, for up to three pairs of endings. The values are those of the pair with the highest work of separation less the cost of its two cuts, which is the potential's less what the bare slabs gain in DFT. Band edges are those of the unstrained bulk crystals in HSE06, plus any spin–orbit shift from r²SCAN in VASP, lined up by the atoms' potentials in each slab's middle, and followed to the interface along any field there.", "check_against_measurements": {"summary": "The barriers were compared with published measurements on 249 pairs, whatever face was measured and with a pair's two barriers related by its measured gap, and were 0.45 eV off for electrons and 0.53 for holes (root mean square), with the largest misses on wide gaps. Their differences between two substrates under one metal beat predicting none, though for electrons only narrowly without the gaps of over 5 eV, but those between two metals on one substrate didn't: they were 0.44 eV off against 0.38, though 70% of those measured at 0.2 eV or more had the right sign. The works were compared with those of 62 pairs, mostly from liquid drops on ceramics or glass and then raised by 28% (the median by which the solid metals' calculated surface energies exceed their liquids' measured surface tensions), and were 0.76 J/m² too high on average, most of all on nitrides, SiC and diamond, and their differences were worse than predicting none (1.04 against 0.54 J/m²). The dipole is unchecked. Where two metals' barriers were calculated to differ by 0.65 eV or more, the measured difference was typically a third of that, so a ranking of metals is the calculation's, and may not hold in real contacts. The 25 electron barriers that were calculated at 0.6 eV or less, with 1.5 eV or more for holes, were 0.5 eV too low on average. About a fifth of the library was added after this comparison: most of its magnets, ordered alloys and semimetals, every crystal of over 24 atoms, and those with Pr, Nd or a noble gas. Eleven electron barriers with those metals, seven of them Cr's, were then 0.77 eV off, or 0.43 without Cr on BN, which was 2.2 eV too low. Three more were stopped unfinished.", "properties": {"electron barrier": {"bar": "missed, with an error in a change of substrate of 0.63 eV, against a bar of 0.40 and 1.31 for predicting no change", "least_change_taken_as_resolved": "0.65 eV"}, "hole barrier": {"bar": "missed, with an error in a change of substrate of 0.80 eV, against a bar of 0.40 and 1.71 for predicting no change", "least_change_taken_as_resolved": "0.8 eV"}}, "failed": {"a barrier's change between two metals on one substrate": "an error of 0.44 eV, against a bar of 0.40 and 0.38 for predicting no change", "work of separation": "an error in a change of 1.04 J/m², against a bar of 0.45 and 0.54 for predicting no change"}}, "known_limit": "Against measurements of liquid metals on crystals with a gap, this method's works of separation did worse than predicting no change. They are those of ideal, clean faces, and can be many times the measured ones, above all on diamond, SiC and nitrides. Our DFT code often warns that a k-mesh, which is shifted off Γ, lacks the crystal's symmetry. For 107 bulk crystals with that warning, the HSE06 gaps were within 0.1 eV of VASP's. Its effect on the slabs is untested.", "warnings": ["Nothing tests how far the two crystals would react in time, or whether this interface could be grown. Other faces, endings or oxygen contents can give very different values."], "caution": "Some of these results are doubtful; see the notes after them.", "substrate": {"formula": "BaO2", "space_group": "I4/mmm", "lattice_lengths_A": [3.79, 3.79, 6.813], "face": "(001)", "cells_in_the_ending": 1, "outer_planes_before_relaxing": "O, Ba at 0.7 Å, O at 1.5 Å", "on_the_relaxed_bare_face": "each element's outermost atom lies at a depth of 0.0 Å for O and 0.8 Å for Ba", "hse06_gap_eV": 3.86, "r2scan_rvv10_gap_without_spin_orbit_coupling_eV": 2.68, "spin_orbit_coupling_included": true, "bare_ionisation_energy_eV": 5.54, "bare_electron_affinity_eV": 1.68}, "film": {"formula": "NiAl", "space_group": "Pm-3m", "lattice_lengths_A": [2.857, 2.857, 2.857], "face": "(110)", "cells_in_the_ending": 1, "outer_planes_before_relaxing": "NiAl, NiAl at 2.0 Å", "on_the_relaxed_bare_face": "each element's outermost atom lies at a depth of 0.0 Å for Al and 0.2 Å for Ni", "note": "The lattice lengths are the unstrained crystal's, and the bare levels the strained film's.", "bare_work_function_eV": 4.89}, "fit": "6 cells of NiAl(110) on 5 of BaO₂(001), with [001] along [120], in 71.8 Å² and 162 atoms; the film is strained by +4.9% and −1.1% in the plane and +0.2% along its normal", "values": {"electron_barrier_eV": 2.91, "hole_barrier_eV": 0.95, "work_of_separation_J_per_m2": 4.02, "shortest_distance_across_A": 1.71, "interface_dipole_eV": 0.29}, "standard_errors": {}, "definitions": {"electron_barrier_eV": "The substrate's conduction edge less the Fermi level.", "hole_barrier_eV": "The Fermi level less the substrate's valence edge.", "work_of_separation_J_per_m2": "The energy to part the interface into two relaxed slabs, with the film still strained.", "shortest_distance_across_A": "The shortest distance between an atom of the substrate and one of the film.", "interface_dipole_eV": "How far joining raises the film's levels against the substrate's, from where a common vacuum level puts them."}, "search": ["the learned potential PET-MAD, with D3's dispersion, relaxed 32 placings, and has a work of separation of 4.11 J/m² for this one", "BaO₂ ends, before relaxing and in one cell of its face, in O, Ba at 0.7 Å, O at 1.5 Å", "NiAl ends, before relaxing and in one cell of its face, in NiAl, NiAl at 2.0 Å"], "other_endings": [], "bonding": "shortest distance across 1.71 Å (Al–O, the film's atom first); contacts within 1.17 times their covalent radii and 0.7 Å of both atoms' shortest: Al–O 13.9 per nm² at 1.71–2.00 Å, Ni–O 9.7 per nm² at 1.91–2.07 Å", "structure": {"cell_A": [[3.79, 7.581, 0.0], [-7.581, 3.79, 0.0], [0.0, 0.0, 44.8]], "symbols": "O Ba O O Ba O O Ba O O Ba O O Ba O O Ba O O Ba O O Ba O O Ba O O Ba O O Ba O O Ba O O Ba O O Ba O O Ba O O Ba O O Ba O O Ba O O Ba O O Ba O O Ba O O Ba O O Ba O O Ba O O Ba O O Ba O O Ba O O Ba O O Ba O O Ba O Ni Al Ni Al Ni Al Ni Al Ni Al Ni Al Ni Al Ni Al Ni Al Ni Al Ni Al Ni Al Ni Al Ni Al Ni Al Ni Al Ni Al Ni Al Ni Al Ni Al Ni Al Ni Al Ni Al Ni Al Ni Al Ni Al Ni Al Ni Al Ni Al Ni Al Ni Al Ni Al Ni Al Ni Al Ni Al Ni Al", "substrate_atoms": 90, "positions_from_the_learned_potential_A": [[-0.0, 7.57, 6.66], [-1.9, 5.67, 7.42], [-3.8, 3.78, 8.15], [-1.9, 5.69, 10.06], [-3.79, 3.78, 10.8], [-1.9, 5.69, 11.54], [-0.0, 7.58, 13.45], [-1.9, 5.69, 14.2], [-3.79, 3.79, 14.94], [-1.9, 5.69, 16.86], [-3.79, 3.79, 17.6], [-1.9, 5.69, 18.35], [-0.0, 7.58, 20.27], [-1.9, 5.68, 21.13], [-3.84, 3.72, 21.73], [-1.88, 5.73, 23.78], [-3.66, 3.85, 24.29], [-3.5, 8.57, 26.92], [-3.79, 3.78, 6.66], [-1.9, 9.46, 7.42], [-3.8, 7.57, 8.15], [-1.9, 9.48, 10.06], [-3.79, 7.57, 10.8], [-1.9, 9.48, 11.54], [-3.79, 3.79, 13.45], [-1.9, 9.48, 14.2], [-3.79, 7.58, 14.94], [-1.9, 9.48, 16.86], [-3.79, 7.58, 17.6], [-1.9, 9.48, 18.35], [-3.79, 3.79, 20.27], [-1.9, 9.47, 20.89], [-3.74, 7.64, 21.73], [-1.87, 9.41, 24.73], [-3.95, 7.52, 24.29], [-6.18, 3.52, 26.95], [-3.79, 7.57, 6.66], [-5.69, 5.67, 7.42], [3.78, 7.57, 8.15], [-5.69, 5.69, 10.06], [3.79, 7.57, 10.8], [-5.69, 5.69, 11.54], [-3.79, 7.58, 13.45], [-5.69, 5.69, 14.2], [-7.58, 3.79, 14.94], [-5.69, 5.69, 16.86], [0.0, 0.0, 17.6], [-5.69, 5.69, 18.35], [-3.79, 7.58, 20.27], [-5.68, 5.68, 21.13], [-3.73, 11.31, 21.73], [-5.7, 5.66, 23.78], [-0.04, 0.11, 24.33], [0.22, 3.7, 26.92], [-3.79, 11.36, 6.66], [1.89, 5.67, 7.42], [-0.01, 3.78, 8.15], [1.89, 5.69, 10.06], [-0.0, 3.78, 10.8], [1.9, 5.69, 11.54], [3.79, 7.58, 13.45], [1.9, 5.69, 14.2], [0.0, 3.79, 14.94], [1.9, 5.69, 16.86], [0.0, 3.79, 17.6], [1.9, 5.69, 18.35], [3.79, 7.58, 20.27], [1.89, 5.69, 21.13], [0.0, 3.79, 21.72], [1.93, 5.7, 23.82], [-0.01, 3.8, 24.24], [-0.36, 8.67, 27.03], [-0.0, 3.78, 6.66], [-1.9, 1.88, 7.42], [-0.01, 7.57, 8.15], [-1.9, 1.9, 10.06], [-0.0, 7.57, 10.8], [-1.9, 1.9, 11.54], [-0.0, 3.79, 13.45], [-1.9, 1.9, 14.2], [0.0, 7.58, 14.94], [-1.9, 1.9, 16.86], [0.0, 7.58, 17.6], [-1.9, 1.9, 18.35], [-0.0, 3.79, 20.27], [-1.88, 1.89, 21.12], [-0.05, 7.64, 21.73], [-1.89, 1.88, 23.84], [0.05, 7.48, 24.28], [-3.54, 4.2, 26.96], [-0.43, 3.99, 38.04], [-2.96, 3.68, 38.14], [-2.33, 4.94, 36.05], [-1.07, 2.73, 36.11], [-0.44, 3.99, 34.08], [-2.96, 3.68, 34.07], [-2.32, 4.94, 32.09], [-1.08, 2.71, 32.05], [-0.46, 4.0, 30.08], [-3.0, 3.71, 30.13], [-2.26, 4.91, 28.2], [-0.89, 2.69, 27.96], [-4.22, 5.89, 38.04], [0.83, 1.78, 38.14], [1.46, 3.04, 36.05], [-4.86, 4.62, 36.11], [-4.23, 5.89, 34.08], [0.83, 1.78, 34.07], [1.43, 3.05, 32.04], [-4.88, 4.64, 32.06], [-4.34, 5.89, 29.96], [0.79, 1.76, 30.02], [-5.96, 6.81, 28.16], [-5.04, 4.59, 27.83], [-1.7, 1.46, 38.04], [-0.43, 8.73, 38.14], [-3.59, 2.41, 36.05], [1.46, 7.78, 36.11], [-1.7, 1.47, 34.08], [-0.44, 8.73, 34.07], [-3.6, 2.4, 32.07], [1.45, 7.79, 32.04], [-1.72, 1.44, 29.94], [-0.47, 8.77, 29.97], [-3.24, 2.64, 28.1], [1.27, 7.87, 27.86], [-5.49, 3.36, 38.04], [3.36, 6.84, 38.14], [0.2, 0.52, 36.05], [-2.33, 9.68, 36.11], [-5.49, 3.36, 34.08], [3.35, 6.84, 34.07], [0.18, 0.53, 32.06], [-2.33, 9.69, 32.08], [-5.49, 3.39, 30.09], [3.38, 6.8, 30.07], [-0.04, 0.45, 28.09], [-1.98, 9.42, 26.45], [0.83, 6.52, 38.04], [-1.7, 6.2, 38.14], [-1.07, 7.47, 36.05], [0.2, 5.26, 36.11], [0.82, 6.52, 34.08], [-1.7, 6.2, 34.07], [-1.06, 7.48, 32.06], [0.2, 5.27, 32.06], [0.89, 6.54, 29.97], [-1.72, 6.2, 30.12], [-1.08, 7.16, 28.15], [0.22, 5.21, 27.95], [-2.96, 8.41, 38.04], [2.09, 4.31, 38.14], [2.72, 5.57, 36.05], [-3.59, 7.15, 36.11], [-2.97, 8.41, 34.08], [2.09, 4.31, 34.07], [2.71, 5.58, 32.06], [-3.62, 7.14, 32.05], [-2.93, 8.42, 30.12], [2.1, 4.34, 30.05], [2.63, 5.67, 28.09], [-3.51, 7.21, 28.07]], "relaxed_positions_A": [[-0.0, 7.57, 6.66], [-1.9, 5.67, 7.42], [-3.8, 3.78, 8.15], [-1.9, 5.69, 10.06], [-3.79, 3.78, 10.8], [-1.9, 5.69, 11.54], [0.0, 7.58, 13.45], [-1.9, 5.69, 14.2], [-3.79, 3.79, 14.94], [-1.9, 5.69, 16.86], [-3.79, 3.79, 17.6], [-1.9, 5.69, 18.35], [0.0, 7.58, 20.27], [-1.9, 5.68, 21.08], [-3.83, 3.73, 21.73], [-1.88, 5.71, 23.8], [-3.67, 3.85, 24.26], [-3.49, 8.57, 26.93], [-3.79, 3.78, 6.66], [-1.9, 9.46, 7.42], [-3.8, 7.57, 8.15], [-1.9, 9.48, 10.06], [-3.79, 7.57, 10.8], [-1.9, 9.48, 11.54], [-3.79, 3.79, 13.45], [-1.9, 9.48, 14.2], [-3.79, 7.58, 14.94], [-1.9, 9.48, 16.86], [-3.79, 7.58, 17.6], [-1.9, 9.48, 18.35], [-3.79, 3.79, 20.27], [-1.9, 9.47, 20.87], [-3.75, 7.63, 21.74], [-1.86, 9.4, 24.73], [-3.93, 7.52, 24.25], [-6.17, 3.53, 26.96], [-3.79, 7.57, 6.66], [-5.69, 5.67, 7.42], [3.78, 7.57, 8.15], [-5.69, 5.69, 10.06], [3.79, 7.57, 10.8], [-5.69, 5.69, 11.54], [-3.79, 7.58, 13.45], [-5.69, 5.69, 14.2], [-7.58, 3.79, 14.94], [-5.69, 5.69, 16.86], [0.0, 0.0, 17.6], [-5.69, 5.69, 18.35], [-3.79, 7.58, 20.27], [-5.68, 5.69, 21.08], [-3.74, 11.32, 21.74], [-5.69, 5.65, 23.82], [-0.03, 0.11, 24.3], [0.2, 3.69, 26.93], [-3.79, 11.36, 6.66], [1.89, 5.67, 7.42], [-0.01, 3.78, 8.15], [1.89, 5.69, 10.06], [-0.0, 3.78, 10.8], [1.9, 5.69, 11.54], [3.79, 7.58, 13.45], [1.9, 5.69, 14.2], [0.0, 3.79, 14.94], [1.9, 5.69, 16.86], [0.0, 3.79, 17.6], [1.9, 5.69, 18.35], [3.79, 7.58, 20.27], [1.89, 5.69, 21.09], [-0.0, 3.79, 21.73], [1.92, 5.69, 23.83], [0.0, 3.79, 24.21], [-0.39, 8.71, 27.1], [-0.0, 3.78, 6.66], [-1.9, 1.88, 7.42], [-0.01, 7.57, 8.15], [-1.9, 1.9, 10.06], [-0.0, 7.57, 10.8], [-1.9, 1.9, 11.54], [0.0, 3.79, 13.45], [-1.9, 1.9, 14.2], [0.0, 7.58, 14.94], [-1.9, 1.9, 16.86], [0.0, 7.58, 17.6], [-1.9, 1.9, 18.35], [0.0, 3.79, 20.27], [-1.88, 1.89, 21.08], [-0.05, 7.64, 21.73], [-1.89, 1.87, 23.88], [0.05, 7.48, 24.25], [-3.55, 4.26, 26.96], [-0.43, 3.98, 38.05], [-2.95, 3.67, 38.15], [-2.32, 4.93, 36.07], [-1.06, 2.72, 36.12], [-0.43, 3.99, 34.1], [-2.96, 3.67, 34.09], [-2.31, 4.93, 32.11], [-1.09, 2.71, 32.05], [-0.48, 4.02, 30.07], [-3.01, 3.7, 30.15], [-2.24, 4.9, 28.2], [-0.88, 2.67, 27.95], [-4.22, 5.88, 38.05], [0.84, 1.78, 38.15], [1.47, 3.04, 36.07], [-4.85, 4.62, 36.12], [-4.22, 5.88, 34.1], [0.83, 1.77, 34.09], [1.41, 3.05, 32.05], [-4.87, 4.63, 32.07], [-4.37, 5.89, 29.96], [0.76, 1.76, 30.05], [-5.97, 6.81, 28.18], [-5.05, 4.62, 27.82], [-1.69, 1.46, 38.05], [-0.43, 8.72, 38.15], [-3.58, 2.4, 36.07], [1.47, 7.78, 36.12], [-1.69, 1.46, 34.1], [-0.43, 8.72, 34.09], [-3.59, 2.39, 32.11], [1.45, 7.79, 32.03], [-1.76, 1.45, 29.9], [-0.48, 8.77, 30.01], [-3.23, 2.69, 28.07], [1.26, 7.88, 27.87], [-5.48, 3.35, 38.05], [3.36, 6.83, 38.15], [0.21, 0.51, 36.07], [-2.32, 9.67, 36.12], [-5.48, 3.35, 34.1], [3.36, 6.83, 34.09], [0.19, 0.53, 32.09], [-2.33, 9.69, 32.09], [-5.52, 3.39, 30.09], [3.36, 6.82, 30.11], [-0.02, 0.42, 28.12], [-1.99, 9.44, 26.44], [0.84, 6.51, 38.05], [-1.69, 6.2, 38.15], [-1.06, 7.46, 36.07], [0.2, 5.25, 36.12], [0.83, 6.51, 34.1], [-1.69, 6.2, 34.09], [-1.05, 7.48, 32.08], [0.2, 5.28, 32.06], [0.86, 6.54, 29.95], [-1.75, 6.21, 30.14], [-1.09, 7.14, 28.14], [0.24, 5.2, 27.94], [-2.95, 8.41, 38.05], [2.1, 4.3, 38.15], [2.73, 5.56, 36.07], [-3.59, 7.14, 36.12], [-2.96, 8.41, 34.1], [2.1, 4.3, 34.09], [2.72, 5.57, 32.09], [-3.62, 7.14, 32.06], [-2.95, 8.44, 30.14], [2.09, 4.35, 30.08], [2.64, 5.68, 28.1], [-3.54, 7.21, 28.07]], "largest_force_eV_per_A": 0.013}, "notes_on_the_results": {"warnings": ["The joined cell has rearranged, moving an atom of O in BaO₂ by 4.3 Å and an atom of Al in NiAl by 1.6 Å, and another search could end elsewhere.", "The crystals have begun to react or mix, and the values include that. These atoms have lost at least half of their shortest bonds to their own crystal, and are bonded to the other: 6 O of BaO₂ (from O to Al)."]}, "run_times": ["structure search with the learned potential PET-MAD and D3 (162 atoms): 393 s on 16 vCPUs (Intel Xeon).", "r²SCAN+rVV10 potentials and edges of a bulk crystal in our DFT code (3 atoms): 4 s on 16 vCPUs (Intel Xeon).", "HSE06 band edges of a bulk crystal in our DFT code (3 atoms): 8 s on 16 vCPUs (AMD EPYC).", "r²SCAN+rVV10 relaxation of a slab in our DFT code, 3 runs (72 to 162 atoms): 35 to 418 s each on 16 vCPUs (AMD EPYC, Intel Xeon).", "r²SCAN+rVV10 single point of a slab in our DFT code, 3 runs (72 to 162 atoms): 35 to 643 s each on 16 vCPUs (AMD EPYC, Intel Xeon)."]}